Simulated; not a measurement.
{"formula": "InCr5Se8", "space_group": "Cm", "property": "Bader charges", "method": {"name": "r²SCAN, with Bader's analysis of the density", "program": "our DFT code", "known_error": "In our tests on over 100 crystals, our DFT code's and VASP's mean charges of an element differed by 0.01 e in the median, and by about 0.3 e at most, in perchlorates, where our DFT code's match a calculation with all the electrons."}, "notes": ["Sites are numbered by element in the order of the structure's list, and are given only where an element's atoms differ by 0.05 e or more.", "A Bader charge is not an oxidation state: in a salt it's usually smaller, and in an alloy it also counts how the atoms share the space.", "Our own script averages the atoms' charges, and gives any maximum of the density on a bond between two like atoms of a non-metal or metalloid to those atoms.", "The remaining notes are on the crystal's structure and ground state.", "r²SCAN can choose the wrong magnetic order, or give one to a crystal that really has none."], "caution": "The crystal's structure or ground state is in some doubt; see the notes after the results.", "structure": {"cell": {"a": 19.065, "b": 3.656, "c": 9.079, "beta": 105.31}, "sites": [["In", "2a", 0, 0, 0], ["Cr", "2a", 0.1276, 0, 0.4666], ["Cr", "2a", 0.1737, 0, 0.8247], ["Cr", "2a", 0.4682, 0, 0.4909], ["Cr", "2a", 0.7649, 0, 0.1588], ["Cr", "2a", 0.8127, 0, 0.5198], ["Se", "2a", 0.045, 0, 0.6417], ["Se", "2a", 0.2318, 0, 0.3382], ["Se", "2a", 0.2973, 0, 0.0021], ["Se", "2a", 0.3867, 0, 0.6706], ["Se", "2a", 0.5531, 0, 0.314], ["Se", "2a", 0.6394, 0, 0.9819], ["Se", "2a", 0.7078, 0, 0.6492], ["Se", "2a", 0.8924, 0, 0.3397]], "relaxed_in": "r²SCAN", "starting_structure": "a guess, made by putting other elements into another crystal's structure, and relaxing or resizing it with learned potentials"}, "values": {"mean_charges_e": {"In": 0.7, "Cr": 1.25, "Se": -0.87}, "charges_of_unlike_sites_e": {"Se1": -0.88, "Se2": -0.96, "Se3": -0.75, "Se4": -0.82, "Se5": -0.87, "Se6": -0.85, "Se7": -0.95, "Se8": -0.86}, "mean_basin_volumes_Å3": {"In": 31.0, "Cr": 10.7, "Se": 27.6}}, "ground_state": {"method": "r²SCAN", "program": "our DFT code", "energy_above_hull_meV_per_atom": 15, "magnetic_order": "ferromagnetic"}, "notes_on_the_results": {"notes": ["The remaining notes are on the crystal's structure and ground state.", "The gap depends on the magnetic order: on the k-points of the final runs in r²SCAN, an order with opposed spins at +3.2 meV per Cr has a gap about 0.4 eV wider than the given order's.", "Without a U, the gap in r²SCAN of a compound with moments on an open d shell can be several times too narrow."]}, "run_times": {"this_property": ["Our DFT code, r²SCAN single point with Bader charges (14 atoms, 160 k-points, spin-polarised): 82 s on 16 vCPUs (AMD EPYC)."]}}